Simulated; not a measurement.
{"property": "local vibrational modes of a defect", "host": "bixbyite Y₂O₃", "formula": "Y2O3", "defect": "Al on a site of Y paired with a vacancy of Y", "symbol": "Al_Y–v_Y", "charge": "-3", "space_group_of_the_host": "Ia-3", "series": ["Local modes of Al on a site of Y paired with another defect, in bixbyite Y₂O₃", "Local modes of Al_Y–v_Y in bixbyite Y₂O₃, by charge", "Local modes of Al_Y–v_Y(-3) across hosts"], "method": "Every value is calculated by DFT, and not measured, in the plane-wave PAW program VASP 6.6.1, and is in the meta-GGA r²SCAN unless it's under another method's name. The cell has 80 sites, on the lattice of r²SCAN in our DFT code, with one mean-value k-point, a cutoff of 500 eV and the PAW files Al, O_GW_new and Y_sv. Its charge has a uniform background, and its forces no correction for that. Each run began with a rough one in PBEsol, from neutral atoms, whose mismatch in charge can set off a BRMIX warning there. The form and spin that it starts from were the lowest at this charge in HSE06, in a search of many sites, shapes and spins in our DFT code, on an earlier build, in which this charge is stable for some Fermi levels. That leaves out states whose carrier spreads into the host's bands. Such a search misses a lower form in about 4% of cases. r²SCAN relaxed that start, and moved the light atom (Al#1) by ±0.02 Å along three axes. The other force constants began as the perfect supercell's in r²SCAN, with guessed springs for new bonds. Those that a local mode needs were then calculated, by further moves along it, until at least 95% of it lay along calculated moves. That analysis is by our own code. To compare methods, the screened hybrid HSE06 and the GGAs PBEsol and RPBE were each set to relax the defect in that cell, and to move it there along the highest of those modes, up to three (only the highest of a degenerate set), allowing for a small change in their shape. All keep that one lattice. Each method's own would change its values. There is no dispersion term, spin–orbit coupling, temperature or zero-point expansion of the lattice.", "lab_check": "For modes of heavier atoms, r²SCAN passed a check against 45 measured lines in semiconductors, with none in an oxide. It found no mode for one. Its harmonic values of the rest were 2.0% off on average and 9% at worst, and its changes between defects in one host were 8% off, with the right sign in 269 of the 270 that were over 3%. HSE06 was about 2% off, and PBEsol and RPBE 3 to 4% too low. Over both H and heavier atoms, 45 isotope shifts were 4.6% off. Most of the measured lines were read in abstracts, reviews and tables, and no mode in a gap of the host's bands was among them.", "known_error": "In 95 defects in oxides, nitrides and other crystals with wide gaps, a cell of about twice this size changed local modes by 0.5% on average and 2.6% at most, but for one that relaxed otherwise. A 2×2×2 k-mesh changed those of about 120 defects by 0.2% on average and 3% at most. Harder PAW files at 950 eV changed 115 defects' modes by 0.5% on average and 7% at most. Moving every atom changed three defects' by at most 0.2%. A mode near a band's edge can count as local in one cell and not in another, and one can be missed if it's weakly localised, above all in a gap, or if it lies mostly on a displaced neighbour. Under 1,000 cm⁻¹ HSE06's values, which come from its forces, are now and then rough. ", "definitions": "A local mode here lies outside the perfect crystal's phonon bands (over 1% above their top, or in a gap and 2.5% clear of them), and has at least 30% of its kinetic energy on the light atoms and their neighbours. The defect's other atoms may have modes of their own, which are given apart, and only where they were calculated and lie over 2% above the bands. The point group is that of the atoms within about 3 Å of the defect, to 0.05 Å. Modes that it makes degenerate are given as one, at their mean, since the cell's shape and its k-points can split them, and can lower the point group too. Wavenumbers are harmonic unless they're called anharmonic, and are for each element's commonest isotope. Whether a mode shows in infrared absorption or Raman scattering isn't calculated. A light atom's force constants and own wavenumbers are with every other atom held, along its three principal axes, and aren't lines of a spectrum. Its quartiles are those of the wavenumbers among which its kinetic energy along that axis is shared once all atoms move. Inside the host's bands these are rough, since they rest mostly on the perfect crystal's force constants, and are no sharp lines. A small v is a vacancy.", "structure_in_r²SCAN": {"shape": "One Al lies 0.49 Å from a 6-fold site of Y, with 4 O at 1.77 to 1.88 Å. A 6-fold site of Y is empty, 3.53 Å from the Al.", "point_group": "C1", "atoms_Å": {"Al#1": "0.000 0.000 0.000", "O#2": "-0.636 1.421 0.840", "O#3": "1.346 -0.915 0.808", "O#4": "-1.134 -1.371 0.470", "O#5": "1.029 0.760 -1.374"}, "largest_force_left_eV/Å": 0.009}, "electrons_in_r²SCAN": {"net_spin_μB": 0, "least_gap_within_one_spin_at_the_k_point_eV": 4.69, "energies_of_other_net_spins_above_it_unrelaxed_eV": {"2 μB": 4.8}}, "top_of_the_host's_phonon_bands_in_r²SCAN": "619 cm⁻¹, from the force constants of a perfect cell of 160 sites. Those lack the long-range field of the longest longitudinal optical waves, which may lie higher, or in a gap. Without that field a gap among the optical bands can also close, and a mode in it then isn't listed.", "local_modes": [{"r²SCAN_wavenumber_cm⁻¹": 748, "degeneracy": 1, "lies": "21% above the host's phonon bands", "motion": "It mainly stretches O#2–Al#1.", "shares_of_its_kinetic_energy": {"O#2": 0.67, "Al#1": 0.24}, "moves_for_a_longest_of_1": {"Al#1": "0.19 -0.39 -0.17", "O#2": "-0.23 0.83 0.51", "O#3": "-0.04 0.04 0.00", "O#4": "-0.05 -0.06 0.01", "O#5": "0.04 0.05 -0.06"}, "changes_of_bonds_with_those_moves": {"Al#1–O#2": 1.45, "Al#1–O#3": -0.31}, "direction_of_Al#1's_move": "21° from a ⟨111⟩ direction", "isotopes_in_r²SCAN": [{"change": "¹⁸O in place of ¹⁶O at O#2", "wavenumber_cm⁻¹": 722, "shift_cm⁻¹": -26.7}], "by_method_cm⁻¹": {"r²SCAN": 748, "HSE06": 745, "PBEsol": 719, "RPBE": 724, "r²SCAN with harder PAW files at 950 eV": 750}, "methods'_range_as_%_of_their_mean": 3.9}, {"r²SCAN_wavenumber_cm⁻¹": 701, "degeneracy": 1, "lies": "13% above the host's phonon bands", "motion": "It's mostly a motion of other atoms, with under a tenth of its kinetic energy on Al#1.", "shares_of_its_kinetic_energy": {"O#3": 0.59, "O#4": 0.18, "Al#1": 0.1, "O#2": 0.02}, "moves_for_a_longest_of_1": {"Al#1": "-0.15 0.23 -0.14", "O#2": "-0.01 0.17 0.11", "O#3": "0.85 -0.29 0.44", "O#4": "-0.43 -0.35 -0.05", "O#5": "0.09 0.04 -0.12"}, "changes_of_bonds_with_those_moves": {"Al#1–O#3": 1.26, "Al#1–O#4": 0.63}, "isotopes_in_r²SCAN": [{"change": "¹⁸O in place of ¹⁶O at O#3", "wavenumber_cm⁻¹": 680, "shift_cm⁻¹": -21.6}], "by_method_cm⁻¹": {"r²SCAN": 701, "HSE06": 702, "PBEsol": 670, "RPBE": 675, "r²SCAN with harder PAW files at 950 eV": 701}, "methods'_range_as_%_of_their_mean": 4.7}], "modes_above_the_bands_on_the_defect's_other_atoms": [{"r²SCAN_wavenumber_cm⁻¹": 660, "atom_with_the_largest_share": "O (30%), 3.1 Å from the nearest light atom, with Y at 2.12 Å, Y at 2.15 Å and Y at 2.24 Å"}, {"r²SCAN_wavenumber_cm⁻¹": 647, "atom_with_the_largest_share": "O (15%), 1.8 Å from the nearest light atom, with Al at 1.84 Å, Y at 2.21 Å, Y at 2.26 Å and O at 2.54 Å"}], "light_atoms_in_r²SCAN": [{"atom": "Al#1", "neighbours_Å": {"O#2": 1.769, "O#3": 1.817, "O#4": 1.841, "O#5": 1.877}, "principal_axes": [{"axis": "0.40 -0.91 -0.12", "force_constant_eV/Å²": 26.3, "own_wavenumber_cm⁻¹": 514, "quartiles_cm⁻¹": [270, 460, 700]}, {"axis": "-0.71 -0.39 0.59", "force_constant_eV/Å²": 20.0, "own_wavenumber_cm⁻¹": 449, "quartiles_cm⁻¹": [270, 450, 540]}, {"axis": "0.59 0.16 0.80", "force_constant_eV/Å²": 15.1, "own_wavenumber_cm⁻¹": 390, "quartiles_cm⁻¹": [250, 320, 460]}]}], "bonds_by_method_Å": {"mean from Al#1 to O#2 and O#3": {"r²SCAN": 1.793, "HSE06": 1.793, "PBEsol": 1.808, "RPBE": 1.809, "r²SCAN with harder PAW files at 950 eV": 1.793}}, "host_crystal": {"primitive_cell_Å": ["5.3045 5.3045 5.3045", "5.3045 -5.3045 -5.3045", "-5.3045 5.3045 -5.3045"], "supercell_matrices": {"80 sites": [[1, 0, 1], [0, 1, 1], [-1, -1, 0]]}}, "run_times": ["r²SCAN relaxation, force constants and local modes, in VASP, in the small cell (79 atoms): 5,809 s on 16 vCPUs (AMD EPYC).", "HSE06 relaxation and displacements, in VASP, in the small cell (79 atoms): 3,706 s on 32 vCPUs (AMD EPYC).", "PBEsol relaxation and displacements, in VASP, in the small cell (79 atoms): 576 s on 16 vCPUs (Intel Xeon).", "RPBE relaxation and displacements, in VASP, in the small cell (79 atoms): 527 s on 16 vCPUs (AMD EPYC).", "r²SCAN relaxation and displacements, in VASP, in the small cell, with harder PAW files at 950 eV (79 atoms): 2,795 s on 16 vCPUs (AMD EPYC).", "r²SCAN single point at another spin, in VASP, in the small cell (79 atoms): 410 s on 16 vCPUs (AMD EPYC)."]}